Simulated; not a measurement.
{"property": "energy of slip along a plane", "host": "Zr", "host_structure": "hcp", "slip": "slip by 1/3[1 -1 0 0] on (0 0 0 1)", "series": ["The slip by 1/3[1 -1 0 0] on (0 0 0 1) in hcp crystals", "Slip in hcp Zr"], "definition": "It's the generalised stacking-fault energy: the excess over the perfect crystal, for each unit of area, as the crystal above a plane slips on that below. Its highest value is the unstable fault energy, and isn't a dislocation's Peierls barrier. On the straight path the atoms and the cell relax only along the normal. No atom relaxes along the vector, and the plane keeps its smallest cell, so a lower route may exist.", "method": "r²SCAN, with plane waves and PAW, in a leaning periodic cell of 8 atoms with no vacuum, and one slip plane in its 21 Å. The learned potential PET-MAD mapped 77 shifts, up to 0.7 Å to either side of the straight path. It found no route over 4% lower, and r²SCAN's top fell by under 2% when it was shaken and freed sideways. The plane waves faded out smoothly about a cutoff of 300 eV, with Gaussian smearing of 0.2 eV, and energies are taken to zero width. It was relaxed on 14×14×3 k-points, and its energy is on 27×27×4. The DFT code's search for lower electronic states ran on each final structure, and included magnetic ones. PBEsol, RPBE and LDA repeated the highest points and the end as single points on r²SCAN's structures, at 300, 300 and 300 eV. The structures were scaled by 0.986 for PBEsol, 1.007 for RPBE and 0.976 for LDA, which brings the pure host to that functional's own volume. There is no spin–orbit coupling, and no vibration or temperature. Neighbours are listed out to 3.89 Å, or to 1.22 times the nearest one's distance if that is more.", "known_errors": "The energy of slip hasn't been checked against measurements. Cells half as long again moved six curves' tops by 0.3% on average. A search on a wider grid, with about four times the points, found no lower unbroken path for any of 20 curves drawn at random.", "geometry_r2SCAN": {"vector_in_the_printed_cells_ang": [0.0, 1.873, 0.0], "its_length_ang": 1.873, "gap_between_the_atomic_planes_ang": 2.578}, "straight_path": {"highest_energy_mJ_per_m2": {"r2SCAN": 356, "PBEsol": 254, "RPBE": 290, "LDA": 218}, "agreement": "The methods agree on the sign. They span 138, or 49% of their mean size.", "its_share_of_the_vector": 0.7, "steepest_slope_r2SCAN_GPa": 4.04, "curve_r2SCAN": {"share_of_the_vector": [0.1, 0.2, 0.3, 0.4, 0.5, 0.6, 0.7, 0.8, 0.9, 1.0], "energy_mJ_per_m2": [18.8, 70.2, 140, 213, 283, 340, 356, 329, 298, 286], "restoring_stress_GPa": [1.84, 3.14, 3.67, 3.6, 3.07, 1.66, -0.45, -1.67, -1.24, 0.0], "expansion_along_the_normal_ang": [0.0, 0.0, 0.01, 0.02, 0.03, 0.04, 0.04, 0.04, 0.04, 0.04], "shortest_distance_across_the_plane_ang": ["Zr–Zr 3.14", "Zr–Zr 3.11", "Zr–Zr 3.10", "Zr–Zr 3.09", "Zr–Zr 3.10", "Zr–Zr 3.11", "Zr–Zr 3.11", "Zr–Zr 3.12", "Zr–Zr 3.15", "Zr–Zr 3.20"]}, "at_the_highest_point_r2SCAN": {"on_the_coarser_mesh_mJ_per_m2": 359, "nearest_inequivalent_atoms": [{"element": "Zr", "height_ang": -3.88, "neighbours_ang": "3 Zr at 3.175, 3 Zr at 3.190, 6 Zr at 3.245"}, {"element": "Zr", "height_ang": -1.32, "neighbours_ang": "2 Zr at 3.115, 3 Zr at 3.175, 6 Zr at 3.245, 1 Zr at 3.586"}], "cell_ang": [[3.245, 0.0, 0.0], [1.622, 2.81, 0.0], [0.0, 1.311, 20.655]], "atoms_ang": ["Zr 1.622 0.937 1.269", "Zr 3.245 1.873 3.849", "Zr 1.622 0.937 6.431", "Zr 3.245 1.873 8.994", "Zr 1.622 2.248 11.626", "Zr 3.245 3.185 14.190", "Zr 1.622 2.248 16.772", "Zr 3.245 3.185 19.351"]}}, "energy_at_the_straight_path's_end_mJ_per_m2": {"r2SCAN": 286, "PBEsol": 206, "RPBE": 230, "LDA": 181}, "perfect_crystal_r2SCAN": {"space_group": "P6_3/mmc (194)", "unstrained_cell_to_which_the_indices_refer": {"a_ang": 3.245, "b_ang": 3.245, "c_ang": 5.155, "alpha": 90.0, "beta": 90.0, "gamma": 120.0}, "bulk_modulus_at_fixed_shape_and_sites_GPa": 95, "atoms": [{"element": "Zr", "neighbours_ang": "6 Zr at 3.186, 6 Zr at 3.245"}]}, "run_times": ["r²SCAN relaxation of the perfect crystal, in the DFT code (2 atoms): 15 s on 8 vCPUs (AMD EPYC).", "a search of paths of slip on the learned potential PET-MAD (6 atoms): 16 s on 16 vCPUs (AMD EPYC).", "r²SCAN single points of the perfect crystal, in the DFT code (8 atoms): 45 s on 8 vCPUs (AMD EPYC).", "r²SCAN relaxations and single points along a slip, in the DFT code, 2 runs (8 atoms): 284 to 1,084 s each on 16 vCPUs (Intel Xeon).", "PBEsol search for the perfect crystal's volume, in the DFT code (2 atoms): 27 s on 8 vCPUs (Intel Xeon).", "PBEsol single points on r²SCAN's structures, in the DFT code (8 atoms): 191 s on 16 vCPUs (Intel Xeon).", "RPBE search for the perfect crystal's volume, in the DFT code (2 atoms): 25 s on 8 vCPUs (Intel Xeon).", "RPBE single points on r²SCAN's structures, in the DFT code (8 atoms): 150 s on 16 vCPUs (Intel Xeon).", "LDA search for the perfect crystal's volume, in the DFT code (2 atoms): 25 s on 8 vCPUs (Intel Xeon).", "LDA single points on r²SCAN's structures, in the DFT code (8 atoms): 118 s on 16 vCPUs (Intel Xeon Platinum 8488C)."]}